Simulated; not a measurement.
{"title": "Ordered monolayers of R–C≡CH (R = octadecyl) on bare Ir(111)", "method": "Plane-wave PAW DFT in VASP 6.6.1, at 0 K with no vibrations. rev-vdW-DF2 relaxed the structures, and r²SCAN+rVV10, optB88-vdW and BEEF-vdW are single points on those. The three vdW-DFs use VASP's recommended PAW datasets at 500 eV, and r²SCAN+rVV10 harder ones at 600 eV. The single points have real-space projectors, a dipole correction and on a metal a finer mesh of k-points than the relaxations. Smearing is Gaussian, of 0.15 eV on a metal and otherwise 0.03, and energies are extrapolated to none. At each density, rigid molecules with extended chains were packed from random starts, the learned potential PET-MAD-S with D3 relaxed and varied the best of those, and DFT relaxed the lowest few. The free molecule is the lowest of up to four conformers, with its chain extended.", "known_errors": "This kind of calculation missed our marks against measured monolayers, each of which was compared at its measured density, or else at the one with the lowest energy per molecule. For 33 layers the change of work function was off by 0.5 to 0.6 eV (69 to 87%, by the functional), mostly too negative, which is about as poor as guessing one value. Only 8 of those were measured from a clean face, and there rev-vdW-DF2 was off by 0.4 eV (56%). The tilts of 22 were off by 23° (109%), mostly too large. The thicknesses of 13 were off by 18%, and the densities of 18 by 19%, both mostly too small. The energies are unchecked. A second, harder search of 55 random layers found a packing over 0.1 eV lower for 3 of them, by up to 0.3 eV (16%). It moved their changes of work function, which depend strongly on the packing, by about 0.14 eV (12%) on average, and by up to 1.6 eV. Finer k-points moved 16 layers' energies by at most 0.02 eV (0.3% on average). The layer is a perfect crystal with at most three molecules in its cell, on a flat face. So small a cell can space the heads unevenly, which overstates a layer's crowding. A real layer has disordered chains, domains and pinholes, and may rebuild the face, as thiolates do on Cu, Ag and Au by binding adatoms. The search started from the stated form of the head, with acidic protons free to move, so another form may be lower. No barrier to forming the layer, or to its falling apart, was calculated. The energies leave out the entropy that a gas loses on binding, and any solvent, so they don't by themselves say which density forms. ", "face": {"name": "bare Ir(111)", "made": "The slab was cut from the bulk crystal, with 4 atomic layers. The lowest 2 are held at the bulk's places. It keeps the lattice constants of r²SCAN+rVV10, and was relaxed again in each layer's own cell."}, "molecule": {"formula": "C₂₀H₃₈", "smiles": "C#CCCCCCCCCCCCCCCCCCC", "R": "octadecyl"}, "equation": "R–C≡CH → RCC* + ½ H₂", "notation": "* marks what is on the face, and a negative energy is downhill from the clean face and the gas. A tilt is from the face's normal, and the thickness runs from the clean face's highest atom to each molecule's highest, both other than H, and is averaged over the cell's molecules. The change of work function is that of the vacuum level over the face, against that under the slab.", "layers": [{"molecules_per_nm²": 5.24, "area_per_molecule_Å²": 19.1, "molecules_in_the_cell": 1, "k_points": "10×10", "energy_of_the_equation_per_molecule_eV": {"rev-vdW-DF2": -2.85, "r²SCAN+rVV10": -3.01, "optB88-vdW": -3.25, "BEEF-vdW": -2.38}, "energy_per_area_in_rev-vdW-DF2_eV_per_nm²": -14.9, "change_of_work_function_eV": {"rev-vdW-DF2": -2.63, "r²SCAN+rVV10": -2.68, "optB88-vdW": -2.57, "BEEF-vdW": -2.47}, "work_function_of_the_clean_slab_eV": {"rev-vdW-DF2": 5.79, "r²SCAN+rVV10": 5.64, "optB88-vdW": 5.77, "BEEF-vdW": 5.72}, "tilt_of_each_tail_degrees": [2], "thickness_Å": 25.0, "gauche_bonds_within_the_cell's_tails": 0, "each_molecule's_bonds_to_the_face_Å": ["C–Ir 2.02, C–Ir 2.05, C–Ir 2.05, C–Ir 2.18"], "packings_relaxed_with_the_potential": 55, "DFT's_other_packings_above_it_eV_per_molecule": [0.0, 0.04]}, {"molecules_per_nm²": 4.49, "area_per_molecule_Å²": 22.3, "molecules_in_the_cell": 2, "k_points": "5×9", "energy_of_the_equation_per_molecule_eV": {"rev-vdW-DF2": -3.08, "r²SCAN+rVV10": -3.34, "optB88-vdW": -3.5, "BEEF-vdW": -2.3}, "energy_per_area_in_rev-vdW-DF2_eV_per_nm²": -13.8, "change_of_work_function_eV": {"rev-vdW-DF2": -2.22, "r²SCAN+rVV10": -2.25, "optB88-vdW": -2.17, "BEEF-vdW": -2.07}, "work_function_of_the_clean_slab_eV": {"rev-vdW-DF2": 5.79, "r²SCAN+rVV10": 5.64, "optB88-vdW": 5.77, "BEEF-vdW": 5.72}, "tilt_of_each_tail_degrees": [38, 38], "thickness_Å": 20.1, "gauche_bonds_within_the_cell's_tails": 0, "each_molecule's_bonds_to_the_face_Å": ["C–Ir 1.94, C–Ir 2.16, C–Ir 2.19, C–Ir 2.19, C–Ir 2.28", "C–Ir 2.00, C–Ir 2.03, C–Ir 2.07, C–Ir 2.22"], "packings_relaxed_with_the_potential": 80, "DFT's_other_packings_above_it_eV_per_molecule": [0.0, 0.12]}, {"molecules_per_nm²": 3.93, "area_per_molecule_Å²": 25.5, "molecules_in_the_cell": 1, "k_points": "9×9", "energy_of_the_equation_per_molecule_eV": {"rev-vdW-DF2": -3.21, "r²SCAN+rVV10": -3.5, "optB88-vdW": -3.63, "BEEF-vdW": -2.45}, "energy_per_area_in_rev-vdW-DF2_eV_per_nm²": -12.6, "change_of_work_function_eV": {"rev-vdW-DF2": -1.87, "r²SCAN+rVV10": -1.88, "optB88-vdW": -1.83, "BEEF-vdW": -1.74}, "work_function_of_the_clean_slab_eV": {"rev-vdW-DF2": 5.78, "r²SCAN+rVV10": 5.63, "optB88-vdW": 5.77, "BEEF-vdW": 5.71}, "tilt_of_each_tail_degrees": [47], "thickness_Å": 17.8, "gauche_bonds_within_the_cell's_tails": 0, "each_molecule's_bonds_to_the_face_Å": ["C–Ir 1.91, C–Ir 2.17, C–Ir 2.21, C–Ir 2.22, C–Ir 2.27"], "packings_relaxed_with_the_potential": 65, "DFT's_other_packings_above_it_eV_per_molecule": [0.0, 0.14]}], "between_the_densities": {"molecules_per_nm²_with_the_lowest_energy_per_molecule": {"rev-vdW-DF2": 3.93, "r²SCAN+rVV10": 3.93, "optB88-vdW": 3.93, "BEEF-vdW": 3.93}, "one_density_is_within_0.05_eV_of_the_lowest_in_every_method": true, "energy_of_each_added_molecule_eV": {"from 3.93 to 4.49 per nm²": {"rev-vdW-DF2": -2.1, "r²SCAN+rVV10": -2.1, "optB88-vdW": -2.6, "BEEF-vdW": -1.3}, "from 4.49 to 5.24 per nm²": {"rev-vdW-DF2": -1.5, "r²SCAN+rVV10": -1.1, "optB88-vdW": -1.8, "BEEF-vdW": -2.8}}, "note": "An added molecule's energy is a small difference between two layers, which magnifies their errors several times."}, "structure_of_one_layer": {"molecules_per_nm²": 4.49, "cell_Å": [[-9.488, -2.348, 0.0], [0.0, -4.695, 0.0], [0.0, 0.0, 54.0]], "atoms_Å": ["Ir -2.71 -3.13 1.00 held", "Ir -1.36 -3.91 3.21 held", "Ir 0.01 -4.69 5.39", "Ir -8.10 -3.16 7.71", "Ir 0.00 -3.13 1.00 held", "Ir -8.13 -6.26 3.21 held", "Ir -6.77 -2.36 5.46", "Ir -5.38 -3.16 7.70", "Ir -1.36 -0.78 1.00 held", "Ir 0.00 -1.57 3.21 held", "Ir -8.13 -4.70 5.47", "Ir -6.79 -5.51 7.68", "Ir -6.78 -5.48 1.00 held", "Ir -5.42 -1.57 3.21 held", "Ir -4.07 -2.34 5.43", "Ir -2.69 -3.08 7.57", "Ir -8.13 -3.13 1.00 held", "Ir -6.78 -3.91 3.21 held", "Ir -5.42 -4.69 5.39", "Ir -4.02 -5.48 7.76", "Ir -5.42 -3.13 1.00 held", "Ir -4.07 -3.91 3.21 held", "Ir -2.70 -4.69 5.43", "Ir -1.39 -0.80 7.68", "Ir -4.07 -5.48 1.00 held", "Ir -2.71 -1.57 3.21 held", "Ir -1.36 -2.34 5.41", "Ir -0.01 -3.13 7.69", "C -5.64 -0.23 9.12", "C -4.55 0.53 9.43", "C -3.81 1.08 10.60", "C -3.10 0.06 11.50", "C -2.21 0.81 12.49", "C -1.55 -0.04 13.57", "C -0.67 0.79 14.50", "C 0.04 -0.01 15.59", "C 0.90 0.86 16.51", "C 1.63 0.07 17.60", "C 2.49 0.95 18.51", "C 3.22 0.16 19.60", "C 4.08 1.04 20.52", "C 4.81 0.25 21.60", "C 5.67 1.12 22.52", "C 6.39 0.34 23.61", "C 7.26 1.21 24.52", "C 7.96 0.42 25.62", "C 8.87 1.29 26.50", "C 9.56 0.50 27.62", "H -4.53 1.68 11.19", "H -3.06 1.80 10.22", "H -3.84 -0.57 12.02", "H -2.48 -0.61 10.86", "H -2.81 1.61 12.99", "H -1.42 1.34 11.92", "H -0.94 -0.84 13.10", "H -2.33 -0.56 14.16", "H -1.28 1.58 14.97", "H 0.10 1.32 13.89", "H -0.72 -0.55 16.20", "H 0.67 -0.80 15.13", "H 0.26 1.63 16.98", "H 1.64 1.41 15.90", "H 2.27 -0.70 17.13", "H 0.89 -0.48 18.21", "H 3.23 1.50 17.90", "H 1.85 1.72 18.98", "H 3.86 -0.61 19.13", "H 2.48 -0.39 20.21", "H 3.44 1.81 20.98", "H 4.82 1.59 19.90", "H 5.44 -0.53 21.13", "H 4.06 -0.30 22.22", "H 6.41 1.67 21.91", "H 5.03 1.91 22.98", "H 5.64 -0.20 24.23", "H 7.01 -0.45 23.15", "H 8.01 1.73 23.90", "H 6.64 2.01 24.97", "H 7.21 -0.08 26.26", "H 8.57 -0.39 25.17", "H 8.27 2.11 26.95", "H 9.63 1.78 25.87", "H 8.82 0.05 28.30", "H 10.16 -0.32 27.20", "H 10.22 1.14 28.22", "C -0.13 0.11 9.05", "C 0.70 -0.80 9.62", "C 1.05 -1.46 10.89", "C 1.97 -0.56 11.74", "C 2.64 -1.36 12.86", "C 3.50 -0.50 13.79", "C 4.23 -1.31 14.85", "C 5.09 -0.45 15.78", "C 5.81 -1.26 16.86", "C 6.67 -0.39 17.78", "C 7.40 -1.19 18.87", "C 8.26 -0.32 19.79", "C 8.99 -1.11 20.87", "C 9.85 -0.24 21.78", "C 10.57 -1.03 22.87", "C 11.45 -0.17 23.78", "C 12.15 -0.97 24.88", "C 13.02 -0.13 25.80", "C 13.70 -0.94 26.90", "C 14.58 -0.10 27.82", "H 1.56 -2.40 10.66", "H 0.13 -1.70 11.46", "H 2.74 -0.11 11.08", "H 1.39 0.28 12.16", "H 3.27 -2.15 12.40", "H 1.87 -1.89 13.46", "H 2.86 0.26 14.28", "H 4.23 0.07 13.19", "H 4.87 -2.07 14.36", "H 3.49 -1.88 15.46", "H 5.84 0.11 15.18", "H 4.46 0.32 16.26", "H 6.45 -2.03 16.38", "H 5.07 -1.81 17.47", "H 6.04 0.38 18.26", "H 7.42 0.16 17.18", "H 6.65 -1.74 19.48", "H 8.03 -1.97 18.40", "H 7.63 0.46 20.26", "H 9.00 0.23 19.17", "H 9.61 -1.89 20.40", "H 8.24 -1.65 21.49", "H 9.22 0.54 22.25", "H 10.60 0.30 21.17", "H 9.83 -1.57 23.49", "H 11.20 -1.82 22.40", "H 12.20 0.36 23.17", "H 10.83 0.62 24.25", "H 11.39 -1.51 25.48", "H 12.77 -1.77 24.41", "H 13.80 0.39 25.20", "H 12.41 0.67 26.26", "H 14.30 -1.75 26.44", "H 12.92 -1.45 27.50", "H 15.37 0.41 27.25", "H 13.99 0.68 28.34", "H 15.07 -0.71 28.59"]}, "run_times": ["rev-vdW-DF2 relaxation of a molecule in VASP, with the learned potential PET-MAD-S choosing the steps (58 atoms): 592 s on 32 vCPUs (AMD EPYC).", "single points of a molecule in VASP, in rev-vdW-DF2, optB88-vdW, BEEF-vdW (58 atoms): 453 s on 32 vCPUs (Intel Xeon).", "single points of a molecule in VASP, in r²SCAN+rVV10 (58 atoms): 410 s on 32 vCPUs (AMD EPYC).", "rev-vdW-DF2 relaxation of a molecule in VASP, with the learned potential PET-MAD-S choosing the steps (2 atoms): 160 s on 8 vCPUs (AMD EPYC).", "single points of a molecule in VASP, in rev-vdW-DF2, optB88-vdW, BEEF-vdW (2 atoms): 206 s on 8 vCPUs (AMD EPYC).", "single points of a molecule in VASP, in r²SCAN+rVV10 (2 atoms): 183 s on 8 vCPUs (AMD EPYC).", "search over packings with the learned potential PET-MAD-S and D3, 2 runs (69 to 73 atoms): 296 to 319 s each on 16 vCPUs (Intel Xeon).", "rev-vdW-DF2 relaxation in VASP, with the learned potential PET-MAD-S choosing the steps, 12 runs (69 to 142 atoms): 1,116 to 16,795 s each on 32 vCPUs (AMD EPYC, Intel Xeon).", "rev-vdW-DF2 relaxation in VASP, with the learned potential PET-MAD-S choosing the steps, 7 runs (12 to 28 atoms): 772 to 2,496 s each on 16 vCPUs (AMD EPYC, Intel Xeon).", "single points in VASP, in rev-vdW-DF2, optB88-vdW, BEEF-vdW, 4 runs (69 to 142 atoms): 1,910 to 4,614 s each on 32 vCPUs (AMD EPYC, Intel Xeon).", "single points in VASP, in r²SCAN+rVV10, 6 runs (12 to 142 atoms): 2,013 to 8,329 s each on 32 vCPUs (AMD EPYC).", "single points in VASP, in rev-vdW-DF2, with spin, 3 runs (69 to 142 atoms): 931 to 1,647 s each on 32 vCPUs (AMD EPYC).", "single points in VASP, in rev-vdW-DF2, optB88-vdW, BEEF-vdW, 4 runs (12 to 28 atoms): 1,717 to 2,826 s each on 16 vCPUs (AMD EPYC).", "search over packings with the learned potential PET-MAD-S and D3 (142 atoms): 990 s on 32 vCPUs (Intel Xeon)."]}